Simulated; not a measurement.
{"film": "amorphous Ga–Zn oxide (Ga:Zn = 1:1)", "defect": "one added F", "series": "Added F atoms in amorphous Ga–Zn oxide (Ga:Zn = 1:1), from site to site", "method": "Plane-wave PAW DFT in our DFT code, at the one k-point (¼, ¼, ¼) and at the film's own fixed lattice. r²SCAN found the structures, with the middle of a smooth cutoff at 330 eV in the searches and then at 540 eV. HSE06, DD-PBE0 and HISS are single points at those structures, at 510 eV. DD-PBE0 has 1/ε∞ = 0.306 of exact exchange, by the film's calculated ε∞, and HISS is a double range-separated hybrid. An even number of electrons was relaxed without spin, and then tested for a lower magnetic state in r²SCAN, but not in the hybrids. \"HSE06, relaxed\" is no single point, but has each structure converged again in HSE06. At each charge DFT relaxed starting structures about the site. Where a first round of those gave a form of the wanted sort, with an even number of electrons, a learned potential proposed more. The lowest form of that sort was taken, which needn't be the lowest in the cell. Where hops were searched, it then settled, step by step, into any lower minimum that it reaches with its charge kept, either over less than 0.2 eV or, if that minimum is no hop away, by a way no higher than its lowest hop. The film wasn't annealed about it. Only the ion F⁻ was searched, between the film's atoms or in the place of an O that it pushes out. The first starts lay within about 3.5 Å of the chosen O, and were followed wherever they relaxed to. A hop moves the defect by over 1.5 Å, or changes which anions are bonded to each other. It keeps its charge all the way, and in r²SCAN has a barrier back of at least 0.15 eV. Ways on which the charge leaves for a band weren't aimed at, and don't count. A move of under 2.5 Å counts only if the ion both loses a metal and gains one. Changing places with an O was hardly searched. A hop may only cross the void that it's in, and leaving that can take several times as much, so the lowest doesn't show how mobile it is. A hop's barrier is r²SCAN's highest saddle over the start, with no zero-point energy or correction for images. Where it has several, those within 0.1 eV of that one were tested too, and some lower ones, as where its prefactor is large. Its rate adds the waiting time over any of them that lengthens the wait by a quarter or more in some method. An untested one may still be the slowest. A rate is along that one way, and counts no time in any minimum but the start. A hop's end may fall further. A single hop may be undone, so these aren't the activation energies of diffusion. Climbing-image nudged elastic bands (NEBs) ran towards the likeliest neighbouring minima. A saddle was sought at each hump, and any that converged was relaxed down both sides, until saddles, or NEBs with no hump, joined the two ends, or a few rounds had run. The lowest hops found are given, with each sort of end in turn. Rates are from harmonic transition-state theory with quantum modes and no thermal expansion, times Skodje and Truhlar's tunnelling factor for a parabolic barrier. A prefactor is one saddle's rate divided by exp(−barrier/kT), so it includes the zero-point energy, which the barrier leaves out. Every method's rate has r²SCAN's prefactor, in which any other mode within 15 cm⁻¹ of zero counts as 15. The modes are the whole cell's, at the lower cutoff. Structures and charges are r²SCAN's. A way that was still unjoined after a few rounds of NEBs was dropped, unless those put it under every joined hop, in which case more were run. In, Ga and Zn count as bonded to O, F or N within 2.65, 2.35 and 2.5 Å, and to Cl within 0.35 more. Two anions are bonded within 2.1 Å, or 2.3 with Cl. A metal's count of O leaves out an added O₂. Its bond to O is broken or made if it passes that length by 0.15 Å on both sides.", "film's_making": "The film is modelled by 8 cubic, periodic and stoichiometric cells of 162 atoms, with no surface and no hydrogen of their own. A learned potential cooled each from a melt, at 10 K/ps from 1,900 to 700 K, at no pressure. r²SCAN relaxed the cells to zero pressure, though a cube keeps a shear stress of about 1 GPa, and aged them: it put a vacancy (neutral, and +2) or a proton at each O, or a hydride beside each metal atom, relaxed, undid that and relaxed again, and kept any form that was over 0.04 eV lower with no O–O or metal–metal bond. A wider search can still find lower ones. A sputtered or ALD film isn't made so, and its structure may differ.", "known_errors": "At 14 sites of seven such defects in two compositions, r²SCAN's search was repeated with about twice the starts and paths. Two, of F and Cl in an O's place, found lower starts and hadn't ended. Of the others' 14 lowest barriers, eight stayed within 0.05 eV, and six fell, by 3 to 23%, so a lower hop is often missed. Converged again in cells four times as large, in r²SCAN at the lower cutoff, 13 barriers moved by 0.06 eV (root mean square; 4% of their mean), and one of them by about 20%. Another, which moves 26 atoms, didn't converge there. At the same structures, 94 r²SCAN barriers, none of them O₂'s, differed in VASP by 0.05 eV (root mean square; 4% of their mean), and the oxide ion's by 9%. Against the RPA at the same structures, 131 barriers of F, Cl, N₂ and the oxide ion differed by 8% in r²SCAN, 4% in HSE06, 5% in DD-PBE0 and 14% in HISS (root mean squares, over their mean of 1.3 eV). These defects' prefactors weren't tested, and nor was the harmonic approximation.", "lab_check": "We know of no measured barrier or rate that is surely this defect's, so these values are unchecked.", "cell": {"atoms": "Ga36 Zn36 O90", "side_Å": 12.53, "film's_density_g/cm³": 5.17}, "site": "cell 2, site 115, an O that was chosen at random, apart from its cell's others", "charges": [{"charge": "−1", "start": {"it_is": "a fluoride ion", "its_anions": [{"atom": "F", "its_metals_(and_how_many_O_each_has)": "Zn at 2.01 Å (3 O), Zn at 2.03 Å (3 O), Zn at 2.43 Å (4 O)", "Bader_charge_e": -0.8}]}, "search": "21 relaxations at neighbouring places, 24 NEBs and 13 saddles, some of which may be the same", "hops": [{"hop": "F moves to another place", "its_move_Å": 4.71, "its_metals": {"kept": "Zn", "lost": "Zn2", "gained": "Ga"}, "saddles_on_the_way": 2, "film's_change": {"furthest_move": "F by 4.71 Å", "move_over_0.5_Å": "1 F, 2 Zn and 1 O", "bonds_broken": "3 Zn–O", "bonds_made": "3 Zn–O"}, "saddle": {"its_unstable_mode_moves_most": "F", "its_anions": [{"atom": "F", "its_metals_(and_how_many_O_each_has)": "Zn at 1.93 Å (3 O), Zn at 2.18 Å (4 O)", "Bader_charge_e": -0.79}], "atoms_within_3.5_Å_of_the_moving_F_xyz": "F 0.00 0.00 0.00; Zn 0.84 0.94 1.46; Zn -2.00 0.76 0.39; O -1.05 1.25 1.99; O -2.23 -0.50 -1.19; Zn 2.31 -0.86 -0.81; O 2.47 0.86 0.03; Ga -1.26 0.70 -2.22; O 0.95 -1.85 -1.86; O 0.42 0.58 -2.88; O -1.74 2.27 -1.19", "imaginary_wavenumber_cm⁻¹": 82}, "end": {"it_is": "a fluoride ion", "its_anions": [{"atom": "F", "its_metals_(and_how_many_O_each_has)": "Zn at 1.97 Å (3 O), Ga at 2.17 Å (4 O)", "Bader_charge_e": -0.81}]}, "end_over_the_start_eV": {"r²SCAN": 1.13, "HSE06": 1.15, "DD-PBE0": 1.19, "HISS": 1.28, "HSE06, relaxed": 1.15}, "barrier_eV": {"r²SCAN": 1.62, "HSE06": 1.65, "DD-PBE0": 1.69, "HISS": 1.79, "HSE06, relaxed": 1.66}, "barrier's_range_across_methods": {"eV": 0.18, "percent_of_their_mean": 10}, "zero-point_change_eV": 0.0, "rates": {"100 °C": {"prefactor_THz": 1.3, "log10_of_the_rate_per_second": {"r²SCAN": -9.8, "HSE06": -10.2, "DD-PBE0": -10.7, "HISS": -12.1, "HSE06, relaxed": -10.3}, "range_in_decades": 2.4}, "250 °C": {"prefactor_THz": 1.3, "log10_of_the_rate_per_second": {"r²SCAN": -3.5, "HSE06": -3.8, "DD-PBE0": -4.2, "HISS": -5.2, "HSE06, relaxed": -3.9}, "range_in_decades": 1.7}, "400 °C": {"prefactor_THz": 1.3, "log10_of_the_rate_per_second": {"r²SCAN": 0.0, "HSE06": -0.3, "DD-PBE0": -0.5, "HISS": -1.3, "HSE06, relaxed": -0.3}, "range_in_decades": 1.3}}}, {"hop": "F moves to another place", "its_move_Å": 4.5, "its_metals": {"kept": "none", "lost": "Zn3", "gained": "GaZn3"}, "saddles_on_the_way": 2, "film's_change": {"furthest_move": "F by 4.50 Å", "move_over_0.5_Å": "1 F, 3 Zn and 1 O", "bonds_broken": "4 Zn–O", "bonds_made": "4 Zn–O"}, "saddle": {"its_unstable_mode_moves_most": "F", "its_anions": [{"atom": "F", "its_metals_(and_how_many_O_each_has)": "Zn at 1.94 Å (3 O), Zn at 2.11 Å (4 O)", "Bader_charge_e": -0.8}], "atoms_within_3.5_Å_of_the_moving_F_xyz": "F 0.00 0.00 0.00; Zn -1.22 -1.29 0.79; Zn 1.15 1.42 1.04; O 0.77 -1.05 -2.19; O -0.62 2.22 1.16; Ga 2.08 0.11 -1.63; O 1.75 1.77 -0.95; O -0.28 -1.20 2.48; Ga -1.31 2.38 -0.52; O -0.92 1.77 -2.21; Zn -0.67 -0.05 -2.93; O -1.02 -2.93 -0.22; O 2.37 0.62 2.27; O -3.14 -0.92 0.93", "imaginary_wavenumber_cm⁻¹": 95}, "end": {"it_is": "a fluoride ion", "its_anions": [{"atom": "F", "its_metals_(and_how_many_O_each_has)": "Ga at 1.97 Å (4 O), Zn at 2.10 Å (4 O), Zn at 2.38 Å (4 O), Zn at 2.40 Å (4 O)", "Bader_charge_e": -0.8}]}, "end_over_the_start_eV": {"r²SCAN": 1.2, "HSE06": 1.24, "DD-PBE0": 1.25, "HISS": 1.32, "HSE06, relaxed": 1.24}, "barrier_eV": {"r²SCAN": 1.93, "HSE06": 1.95, "DD-PBE0": 1.99, "HISS": 2.14, "HSE06, relaxed": 1.95}, "barrier's_range_across_methods": {"eV": 0.21, "percent_of_their_mean": 10}, "zero-point_change_eV": 0.0, "rates": {"100 °C": {"prefactor_THz": 5.0, "log10_of_the_rate_per_second": {"r²SCAN": -13.4, "HSE06": -13.6, "DD-PBE0": -14.2, "HISS": -16.2, "HSE06, relaxed": -13.7}, "range_in_decades": 2.8}, "250 °C": {"prefactor_THz": 4.9, "log10_of_the_rate_per_second": {"r²SCAN": -5.9, "HSE06": -6.1, "DD-PBE0": -6.5, "HISS": -7.9, "HSE06, relaxed": -6.1}, "range_in_decades": 2.0}, "400 °C": {"prefactor_THz": 4.8, "log10_of_the_rate_per_second": {"r²SCAN": -1.8, "HSE06": -1.9, "DD-PBE0": -2.3, "HISS": -3.3, "HSE06, relaxed": -2.0}, "range_in_decades": 1.6}}}], "barriers_of_the_other_hops_that_were_found,_in_r²SCAN_at_the_lower_cutoff_eV": [2.12, 2.21, 2.53]}], "note_on_the_runs": "A run of rough relaxations has up to four, with the time of all and the steps of the longest.", "run_times": ["rough r²SCAN relaxations of a search, in our DFT code, 6 runs (163 atoms): 128 to 977 s each on 4 vCPUs (AMD EPYC, AMD EPYC 9755, Intel Xeon).", "rough r²SCAN bands, with their saddles and descents, in our DFT code, 24 runs (163 atoms): 539 to 5,222 s each on 4 vCPUs (AMD EPYC, AMD EPYC 9755, Intel Xeon).", "r²SCAN saddle search and single point, in our DFT code, 2 runs (163 atoms): 268 to 274 s each on 8 vCPUs (AMD EPYC 9755).", "single points in HSE06, DD-PBE0, HISS, with the search for lower states, in our DFT code, 4 runs (163 atoms): 37 to 41 s each on one H100.", "HSE06 saddle search and single point, in our DFT code, 2 runs (163 atoms): 23 to 29 s each on one H100.", "r²SCAN relaxation and single point, in our DFT code, 2 runs (163 atoms): 252 to 596 s each on 8 vCPUs (AMD EPYC 9755, Intel Xeon).", "HSE06 relaxation and single point, in our DFT code, 2 runs (163 atoms): 24 to 27 s each on one H100.", "the whole cell's rough r²SCAN force constants, by finite differences, in our DFT code, 3 runs (163 atoms): 187 to 210 s each on one H100."]}